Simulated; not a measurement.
{"material": "amorphous Ge₃₃Sb₁₃S₄₂.₁Se₁₁.₉", "family": "chalcogenide glasses", "design": {"Ge": 33, "As": 0, "Sb": 13, "Si": 0, "Ga": 0, "chalcogens": {"S": 78, "Se": 22}}, "nominal_atomic_percent": {"Ge": 33, "Sb": 13, "S": 42.12, "Se": 11.88}, "method": "One small cell of this glass, which a learned potential quenched from the melt. r²SCAN-D3 in the DFT code relaxed the atoms without spin, in a cell whose volume the potential had set, and HSE06 was run on the result. A gap lies between a cell's highest filled and lowest empty levels at Γ. The gap without tail states leaves about four orbitals per hundred atoms out of each band. The formation energy is from the elements' crystals, with no correction. The quench is many orders of magnitude faster than any real melt's, and the glass has no hydrogen or pores, so a deposited film may be denser or lighter. This composition may crystallise or unmix when it is really melted. In tests r²SCAN-D3 lowered the potential's resting cells by 20 to 75 meV/atom, so the potential's structures are approximate.", "check_against_measurements": "None of these values has been checked against measurements.", "atoms_in_the_cell": {"Ge": 26, "S": 33, "Sb": 10, "Se": 9}, "shows_crystalline_order": false, "formation_energy_ev_per_atom": -0.186, "r2scan_gap_ev": 1.183, "r2scan_gap_without_tail_states_ev": 1.759, "hse06_gap_ev": 1.576, "hse06_gap_without_tail_states_ev": 2.187, "relaxation": {"converged": true, "steps": 41, "energy_change_ev": -4.22, "largest_force_left_ev_per_angstrom": 0.042}, "structure_from_the_learned_potential": {"cubic_cell_side_angstrom": 12.793, "positions_angstrom": {"Ge": [[8.108, 1.572, 9.154], [6.943, 11.623, 10.909], [8.986, 2.158, 3.116], [2.617, 3.773, 12.364], [6.328, 3.367, 1.201], [10.318, 11.02, 12.732], [0.07, 0.95, 11.3], [4.123, 4.077, 9.177], [5.752, 0.725, 3.763], [2.772, 12.351, 5.23], [1.453, 9.556, 2.895], [11.258, 2.591, 12.568], [9.864, 8.194, 7.863], [8.216, 0.883, 6.478], [5.739, 6.927, 2.386], [7.16, 10.104, 7.658], [1.211, 6.015, 8.161], [11.599, 7.329, 11.833], [4.232, 7.502, 7.812], [10.239, 4.242, 10.875], [9.417, 4.577, 7.039], [3.165, 12.176, 12.587], [3.034, 12.597, 8.732], [7.1, 5.913, 9.313], [8.286, 9.219, 4.649], [12.204, 2.77, 4.153]], "S": [[4.14, 11.972, 3.454], [7.617, 8.121, 8.772], [11.419, 4.838, 3.9], [4.278, 8.462, 1.68], [0.304, 3.797, 0.46], [10.653, 6.358, 0.788], [5.53, 0.259, 12.007], [8.448, 3.89, 1.827], [2.172, 8.014, 8.779], [12.088, 8.689, 3.181], [11.555, 5.902, 10.089], [9.353, 10.644, 7.57], [11.668, 1.731, 6.056], [4.945, 6.252, 9.89], [5.401, 5.42, 0.792], [1.616, 2.663, 3.794], [2.993, 11.002, 7.011], [2.288, 1.433, 11.677], [5.027, 2.68, 2.954], [3.299, 5.366, 7.011], [9.343, 7.498, 5.633], [6.285, 9.686, 5.669], [9.991, 2.972, 8.957], [12.716, 11.717, 12.443], [2.309, 8.337, 4.973], [6.052, 11.649, 8.821], [8.536, 2.873, 5.232], [11.093, 1.458, 2.677], [0.808, 11.679, 4.226], [5.982, 0.676, 5.976], [2.019, 4.452, 10.107], [3.046, 10.907, 10.541], [7.14, 4.553, 7.591]], "Sb": [[0.41, 2.572, 7.743], [9.739, 11.511, 5.104], [12.407, 10.832, 6.257], [12.735, 5.84, 1.997], [6.251, 2.555, 11.23], [2.887, 5.939, 4.451], [6.042, 10.152, 1.448], [2.718, 2.159, 5.961], [0.61, 10.036, 10.544], [12.569, 8.017, 5.477]], "Se": [[9.112, 12.647, 10.834], [7.827, 8.276, 2.371], [8.105, 5.279, 11.365], [1.0, 8.087, 12.286], [7.77, 0.16, 2.6], [5.464, 6.127, 4.55], [6.71, 9.473, 11.82], [0.258, 0.213, 8.935], [10.365, 9.214, 11.027]]}}, "structure_relaxed_by_dft": {"cubic_cell_side_angstrom": 12.793, "positions_angstrom": {"Ge": [[7.619, 2.543, 8.489], [7.283, 11.454, 10.925], [8.67, 2.67, 3.075], [2.533, 3.346, 12.204], [5.85, 3.771, 1.311], [10.562, 10.584, 12.738], [0.259, 0.427, 11.404], [4.435, 3.962, 8.827], [5.381, 1.37, 3.993], [2.671, 12.516, 5.259], [1.554, 9.642, 2.654], [11.307, 2.065, 12.628], [8.806, 7.828, 8.509], [7.942, 1.237, 6.33], [5.979, 7.445, 2.628], [7.348, 10.692, 7.462], [0.568, 4.955, 8.5], [11.84, 7.011, 11.593], [3.631, 7.656, 7.818], [10.051, 3.844, 10.996], [9.806, 4.753, 6.239], [3.585, 11.556, 12.403], [3.006, 12.44, 8.68], [7.059, 6.056, 9.198], [8.631, 9.099, 4.808], [11.876, 2.806, 4.391]], "S": [[3.936, 12.567, 3.387], [6.72, 8.838, 8.418], [11.281, 4.942, 4.399], [5.028, 9.408, 2.093], [0.337, 3.398, 0.452], [10.686, 6.236, 0.544], [5.88, 12.372, 12.476], [8.143, 4.328, 1.795], [1.377, 7.991, 8.686], [12.278, 8.524, 2.966], [11.317, 5.559, 9.939], [9.579, 10.913, 7.554], [11.24, 1.679, 6.188], [4.759, 6.209, 9.675], [5.21, 6.067, 1.103], [1.235, 2.706, 3.942], [3.238, 11.003, 6.812], [2.496, 0.933, 11.801], [4.798, 3.418, 3.419], [2.799, 5.629, 6.696], [9.111, 7.261, 6.086], [6.743, 10.402, 5.322], [9.801, 2.698, 9.087], [12.666, 11.614, 0.196], [2.444, 8.46, 4.683], [6.473, 12.212, 8.917], [8.184, 3.379, 5.133], [10.722, 1.814, 2.715], [0.849, 11.596, 4.111], [5.586, 1.289, 6.182], [2.067, 3.714, 9.899], [3.692, 10.683, 10.161], [6.914, 4.566, 7.549]], "Sb": [[0.113, 2.203, 7.984], [10.101, 11.323, 5.187], [12.683, 10.661, 6.202], [0.024, 5.734, 1.627], [6.218, 2.708, 10.79], [3.26, 6.009, 4.353], [7.145, 10.372, 1.265], [2.347, 2.294, 6.134], [1.302, 9.644, 10.504], [0.067, 7.926, 5.308]], "Se": [[9.459, 12.32, 11.249], [8.334, 8.077, 2.57], [7.691, 4.835, 11.281], [1.271, 6.928, 12.434], [7.35, 0.716, 2.843], [5.662, 6.77, 4.847], [7.215, 9.202, 11.696], [0.427, 11.894, 9.287], [11.186, 9.081, 10.687]]}}, "run_times": ["a learned potential's quench at 0.5 K/ps in LAMMPS, 4 melts to a run, 4 runs (399 to 401 atoms): 6,506 to 8,489 s each on 4 vCPUs (AMD EPYC).", "a learned potential's quench of 6 small cells in LAMMPS (78 atoms): 281 s on 4 vCPUs (AMD EPYC).", "r²SCAN-D3 relaxation, 6 runs (78 to 79 atoms): 89 to 433 s each on 16 vCPUs (AMD EPYC).", "r²SCAN-D3 single point, 6 runs (78 to 79 atoms): 8 to 15 s each on 16 vCPUs (AMD EPYC).", "HSE06 single point, 6 runs (78 to 79 atoms): 20 to 29 s each on 16 vCPUs (AMD EPYC)."]}